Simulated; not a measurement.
{"subject": "Diffusion of C as an interstitial along the Σ3 (112)[1-10] symmetric tilt boundary of CoSi2 (fluorite)", "series": ["Interstitials diffusing along the Σ3 (112)[1-10] symmetric tilt boundary of CoSi2 (fluorite), in which the moving element changes", "Diffusion of C as an interstitial along grain boundaries of CoSi2 (fluorite), in which the boundary changes"], "method": "Plane-wave PAW r²SCAN, at a cutoff of 510 eV, with no spin–orbit coupling, zero-point energy, tunnelling or entropy. The periodic cell has 198 sites and one defect, 9.2 Å from its images. Its size is fixed, as are the atoms at its second boundary, 12.1 Å away. The perfect crystal's cell has 96 sites, and meshes that are about as dense. A learned potential proposed the defect's forms and the hops between them, some of several atoms at once, within about 4.5 Å of the boundary. An optimiser of ours then relaxed on r²SCAN's forces the forms that might be lowest, and the forms and saddles of the lowest routes, aiming at 0.03 eV/Å, on 4 k-points and with a Gaussian smearing of 0.25 eV. Those runs had no spin. Hops in which atoms pass from site to site in a ring round the cell, or that take an antisite about half its width from the rest of the defect, were left out. Each relaxed hop was traced from end to end, in steps that move no atom by more than about 1 Å, so a short one may have no points but its ends and its top. No frequencies were calculated. Each energy is a single point on 24 k-points, with a search for lower electronic states, extrapolated from a smearing of 0.15 eV. There the program solves a few k-points and interpolates to the rest, and the search's trials take a coarser mesh. The other methods are such single points on r²SCAN's deciding structures, on 24 k-points, scaled to their own volume of CoSi2: PBEsol (390 eV, lengths × 0.9993) and RPBE (390 eV, lengths × 1.0144). Lengths, charges and moments are r²SCAN's. A route is a chain of hops that carries C on without end, at least partly along the named direction, and its migration barrier is its highest point over that defect's lowest form. Each migration barrier counts from the lowest state in its own cell, so where the boundary binds the mover it can have a higher one than the crystal and still carry more.", "known_errors": "In random cases without a gap, a second search, twice as hard and on another potential, changed the easiest direction's value by 0.03 eV on average (2% of the mean value), and by over 0.1 eV in 4 of 32, and the other direction's by 0.02 eV on average (1% of the mean value), and by over 0.1 eV in 3 of 32. In tests, mostly of metals' grain boundaries, a new search in a cell of about twice the area changed the easiest direction's value by 0.15 eV on average (8% of the mean value), and by over 0.1 eV in 7 of 12, and the other direction's by 0.13 eV on average (6% of the mean value), and by over 0.1 eV in 3 of 11. One ordered boundary or interface at 0 K isn't a real one, which is more disordered and has many routes. ", "lab_check": "Too few measurements could be compared to pass or fail our migration barriers in conducting compounds. The mean error of r²SCAN was 1.56 eV for 3 loosely measured activation energies of guests in films of TiN (205% of their size, with all of ours too high). Such measurements disagree widely, and a film may have open gaps between its grains.", "clean_boundary": {"method": "r²SCAN", "crystal": "fluorite", "sigma": 3, "disorientation_deg": 60.0, "energy_J_m2": 0.712, "excess_volume_A": 0.14, "roomiest_hole_radius_A": 2.33, "roomiest_hole_radius_in_the_bulk_A": 2.3, "repeat_in_coincidence_cells": 1, "found_by": "A search of 869 trials on interatomic potentials, ranked by the learned PET-MAD, varied the grains' slide, the boundary's number of atoms and its repeat, at the crystal's composition. r²SCAN relaxed the lowest candidates, and this is the lowest of those that ended soundly, or the simplest that ties with it."}, "doubts": ["Some of these results are doubtful; see the notes after them."], "in_the_perfect_crystal": [{"defect": "C as an interstitial", "searched": {"PET-MAD": {"starts": 29, "forms": 5, "paths": 124}, "r²SCAN": {"forms": 5, "paths": 1, "further_tops_looked_at": 5}}, "forms": [{"form": "A", "C": {"neighbours_A": {"Si": [2.11, 2.12, 2.13, 2.13, 2.23, 2.57, 2.57, 2.63]}, "next_atom_beyond_those_A": 3.49, "Voronoi_volume_A3": 10.4, "Bader_charge_e": -2.27}, "antisites": ["C on Co"], "atoms_between_sites": ["Co"], "host_atoms_well_off_their_sites": 1, "over_the_lowest_form_eV": {"r²SCAN": 0.0}}, {"form": "B", "C": {"neighbours_A": {"Si": [1.74, 1.74], "Co": [1.81, 1.82]}, "next_atom_beyond_those_A": 3.02, "Voronoi_volume_A3": 10.2, "Bader_charge_e": -2.05}, "over_the_lowest_form_eV": {"r²SCAN": 0.9}}, {"form": "C", "C": {"neighbours_A": {"Si": [1.75, 2.14, 2.31, 2.33], "Co": [2.04, 2.04, 2.1]}, "next_atom_beyond_those_A": 2.87, "Voronoi_volume_A3": 9.1, "Bader_charge_e": -1.87}, "over_the_lowest_form_eV": {"r²SCAN": 1.46}}], "main_hops": [{"hop": 1, "between_forms": ["B", "C"], "atoms_that_move_A": [["C", 1.1]], "C_at_the_top": {"neighbours_A": {"Si": [1.73, 1.97, 2.09], "Co": [1.87, 2.25]}, "next_atom_beyond_those_A": 2.53, "Voronoi_volume_A3": 10.1, "Bader_charge_e": -2.06}, "top_over_its_two_ends_eV": {"r²SCAN": [0.62, 0.06]}, "top_over_the_lowest_form_eV": {"r²SCAN": 1.52}}], "lowest_route_in_any_direction": {"hops_in_a_repeat": 4, "repeat_A": 3.76, "highest_hop": 1, "migration_barrier_eV": {"r²SCAN": 1.52, "PBEsol": 1.54, "RPBE": 1.18}}}], "at_the_boundary": [{"defect": "C as an interstitial", "searched": {"PET-MAD": {"starts": 113, "forms": 82, "paths": 856}, "r²SCAN": {"forms": 14, "paths": 11, "further_tops_looked_at": 22}}, "forms": [{"form": "A", "C": {"height_A": 0.75, "neighbours_A": {"Si": [1.84, 1.86, 2.0, 2.0], "Co": [1.91]}, "next_atom_beyond_those_A": 3.1, "Voronoi_volume_A3": 9.9, "Bader_charge_e": -2.68}, "atoms_between_sites": ["C", "Co"], "host_atoms_well_off_their_sites": 1, "over_the_lowest_form_eV": {"r²SCAN": 0.0}}, {"form": "B", "C": {"height_A": 0.59, "neighbours_A": {"Si": [1.89, 1.92, 1.92, 1.95], "Co": [2.24]}, "next_atom_beyond_those_A": 3.06, "Voronoi_volume_A3": 10.4, "Bader_charge_e": -2.69, "moment_muB": -0.0}, "atoms_between_sites": ["C", "Co"], "host_atoms_well_off_their_sites": 1, "over_the_lowest_form_eV": {"r²SCAN": 0.06}}, {"form": "C", "C": {"height_A": 0.2, "neighbours_A": {"Si": [1.86, 1.86, 1.9, 1.94], "Co": [2.19]}, "next_atom_beyond_those_A": 3.05, "Voronoi_volume_A3": 10.2, "Bader_charge_e": -2.72}, "over_the_lowest_form_eV": {"r²SCAN": 0.11}}, {"form": "D", "C": {"height_A": 0.11, "neighbours_A": {"Si": [1.77, 1.83, 1.9], "Co": [1.99, 2.01, 2.13]}, "next_atom_beyond_those_A": 2.85, "Voronoi_volume_A3": 8.2, "Bader_charge_e": -2.58}, "over_the_lowest_form_eV": {"r²SCAN": 0.23}}, {"form": "E", "C": {"height_A": 0.13, "neighbours_A": {"Si": [1.84, 1.92, 1.96], "Co": [2.05, 2.05]}, "next_atom_beyond_those_A": 2.8, "Voronoi_volume_A3": 10.0, "Bader_charge_e": -2.37}, "over_the_lowest_form_eV": {"r²SCAN": 0.53}}, {"form": "F", "C": {"height_A": 0.84, "neighbours_A": {"Si": [1.79, 1.86], "Co": [1.82, 1.96]}, "next_atom_beyond_those_A": 3.03, "Voronoi_volume_A3": 12.2, "Bader_charge_e": -1.87}, "over_the_lowest_form_eV": {"r²SCAN": 0.83}}, {"form": "G", "C": {"height_A": 0.09, "neighbours_A": {"Co": [1.74, 1.8], "Si": [1.8, 1.85]}, "next_atom_beyond_those_A": 2.8, "Voronoi_volume_A3": 10.4, "Bader_charge_e": -1.86}, "over_the_lowest_form_eV": {"r²SCAN": 1.0}}, {"form": "H", "C": {"height_A": 0.55, "neighbours_A": {"Si": [1.82, 1.98, 1.98], "Co": [2.08, 2.1]}, "next_atom_beyond_those_A": 2.85, "Voronoi_volume_A3": 10.3, "Bader_charge_e": -2.17}, "atoms_between_sites": ["C", "Si"], "over_the_lowest_form_eV": {"r²SCAN": 1.19}}], "main_hops": [{"hop": 1, "between_forms": ["E", "E"], "atoms_that_move_A": [["Si", 0.68]], "Si_at_the_top": {"height_A": 0.08, "neighbours_A": {"C": [1.95], "Co": [2.33, 2.36, 2.41], "Si": [2.49, 2.59]}, "next_atom_beyond_those_A": 2.73, "Voronoi_volume_A3": 14.0, "Bader_charge_e": 0.87}, "top": "A saddle that converged only to 0.17 eV/Å.", "top_over_its_two_ends_eV": {"r²SCAN": [0.07, 0.07]}, "top_over_the_lowest_form_eV": {"r²SCAN": 0.6}}, {"hop": 2, "between_forms": ["A", "E"], "atoms_that_move_A": [["C", 1.96]], "C_at_the_top": {"height_A": 0.19, "neighbours_A": {"Si": [1.81, 1.85], "Co": [1.88]}, "next_atom_beyond_those_A": 2.4, "Voronoi_volume_A3": 10.9, "Bader_charge_e": -2.03}, "top_over_its_two_ends_eV": {"r²SCAN": [1.12, 0.59]}, "top_over_the_lowest_form_eV": {"r²SCAN": 1.12}}, {"hop": 3, "between_forms": ["H", "C"], "atoms_that_move_A": [["C", 1.21]], "C_at_the_top": {"height_A": 0.48, "neighbours_A": {"Si": [1.8, 1.89, 1.94], "Co": [2.14]}, "next_atom_beyond_those_A": 2.46, "Voronoi_volume_A3": 10.7, "Bader_charge_e": -2.29}, "top_over_its_two_ends_eV": {"r²SCAN": [0.1, 1.18]}, "top_over_the_lowest_form_eV": {"r²SCAN": 1.3}}, {"hop": 4, "between_forms": ["F", "A"], "atoms_that_move_A": [["C", 1.64]], "C_at_the_top": {"height_A": 0.46, "neighbours_A": {"Si": [1.77, 1.98, 2.27], "Co": [1.88, 2.37]}, "next_atom_beyond_those_A": 2.8, "Voronoi_volume_A3": 11.9, "Bader_charge_e": -1.91}, "top_over_its_two_ends_eV": {"r²SCAN": [0.69, 1.52]}, "top_over_the_lowest_form_eV": {"r²SCAN": 1.52}}, {"hop": 5, "between_forms": ["D", "G"], "atoms_that_move_A": [["C", 2.85]], "C_at_the_top": {"height_A": 0.78, "neighbours_A": {"Co": [1.76, 2.01], "Si": [1.9, 1.94]}, "next_atom_beyond_those_A": 2.43, "Voronoi_volume_A3": 10.4, "Bader_charge_e": -1.7}, "top_over_its_two_ends_eV": {"r²SCAN": [1.44, 0.67]}, "top_over_the_lowest_form_eV": {"r²SCAN": 1.67}}, {"hop": 6, "between_forms": ["G", "C"], "atoms_that_move_A": [["C", 2.12]], "C_at_the_top": {"height_A": 0.12, "neighbours_A": {"Si": [1.75, 1.88], "Co": [1.96, 2.02]}, "next_atom_beyond_those_A": 2.39, "Voronoi_volume_A3": 9.9, "Bader_charge_e": -1.98}, "top_over_its_two_ends_eV": {"r²SCAN": [0.79, 1.68]}, "top_over_the_lowest_form_eV": {"r²SCAN": 1.79}}], "lowest_route_along_[1-10]": {"hops_in_a_repeat": 3, "repeat_A": {"[1-10]": 3.76, "[11-1]": 0.0}, "highest_hop": 2, "migration_barrier_eV": {"r²SCAN": 1.12, "PBEsol": 1.08, "RPBE": 0.95}}, "lowest_route_along_[11-1]": {"hops_in_a_repeat": 8, "repeat_A": {"[1-10]": 0.0, "[11-1]": 9.21}, "highest_hop": 6, "migration_barrier_eV": {"r²SCAN": 1.79, "PBEsol": 1.7, "RPBE": 1.6}}}], "result": {"in the perfect crystal": {"migration_barrier_eV": {"r²SCAN": 1.52, "PBEsol": 1.54, "RPBE": 1.18}}, "along [1-10]": {"migration_barrier_eV": {"r²SCAN": 1.12, "PBEsol": 1.08, "RPBE": 0.95}}, "along [11-1]": {"migration_barrier_eV": {"r²SCAN": 1.79, "PBEsol": 1.7, "RPBE": 1.6}}, "segregation_energy_eV_negative_if_bound": {"r²SCAN": -0.71, "PBEsol": -0.62, "RPBE": -0.75}, "easiest_top_over_the_lowest_state_in_the_perfect_crystal_eV": {"r²SCAN": 0.41, "PBEsol": 0.46, "RPBE": 0.2}, "easiest_direction_less_the_perfect_crystal_eV": {"r²SCAN": -0.4, "PBEsol": -0.46, "RPBE": -0.23}, "agreement": "The methods agree on the sign. In r²SCAN, PBEsol and RPBE the migration barrier is lower along the boundary. They span 0.23 eV, or 50% of the largest.", "with_the_segregation_energy_counted": {"about": "That difference plus the segregation energy is the change in the activation energy of the flux that this defect carries, while it's dilute and in equilibrium with the perfect crystal. A strongly bound one soon fills its sites, and then gains less. Another defect may carry more.", "easiest_direction_less_the_perfect_crystal_eV": {"r²SCAN": -1.11, "PBEsol": -1.08, "RPBE": -0.98}, "agreement": "The methods agree on the sign. In r²SCAN, PBEsol and RPBE that flux has a lower activation energy along the boundary. They span 0.13 eV, or 12% of the largest."}, "log10_rates": {"about": "The common logarithm of (kT/h) exp(−E/kT), per second, with that migration barrier as E. The prefactor is assumed, and entropies and correlation are left out, so it may be off by a few powers of ten. It's for a defect that is already there.", "at_100_C": {"easiest direction": {"r²SCAN": -2.2, "PBEsol": -1.7, "RPBE": 0.1, "spread": 2.3}, "perfect crystal": {"r²SCAN": -7.6, "PBEsol": -7.9, "RPBE": -3.0, "spread": 4.9}}, "at_400_C": {"easiest direction": {"r²SCAN": 4.8, "PBEsol": 5.1, "RPBE": 6.0, "spread": 1.2}, "perfect crystal": {"r²SCAN": 1.8, "PBEsol": 1.6, "RPBE": 4.3, "spread": 2.7}}}}, "structures": {"of": "C as an interstitial, at the boundary, relaxed in r²SCAN", "cell_A": [[11.276, 0.0, 0.0], [0.0, 9.2068, 0.0], [0.0, 0.0, 24.1439]], "boundary_at_z_A": 12.07, "symbols": "Si Co Si Si Si Co Si Co Si Si Co Si Si Si Co Si Co Si Si Co Si Si Si Co Si Co Si Co Si Si Si Co Si Si Si Co Co Si Si Si Si Co Si Co Si Co Si Si Si Si Co Si Si Co Si Co Si Si Co Si Co Si Si Si Co Si Si Co Si Co Si Si Si Si Co Si Co Si Co Si Si Si Si Co Co Si Si Si Co Si Si Si Co Co Si Si Si Si Co Si Co Si Co Si Si Si Si Co Si Si Co Si Co Si Si Co Si Co Si Si Si Co Si Si Co Si Co Si Si Si Si Co Si Co Si Co Si Si Si Si Co Co Si Si Si Co Si Si Si Co Co Si Si Si Si Co Si Co Si Co Si Si Si Si Co Si Si Co Si Co Si Si Co Si Co Si Si Si Co Si Si Co Si Co Si Si Si Si Co Si Co Si Co Si Si Si Si Co C", "lowest_form_A": [[0.94, 2.66, 0.97], [0.94, 4.94, 1.14], [0.94, 7.25, 1.17], [0.94, 2.05, 22.77], [0.94, 6.71, 22.86], [0.94, 4.34, 22.95], [2.82, 5.31, 23.99], [2.82, 7.7, 24.0], [2.82, 0.88, 24.14], [4.7, 2.66, 0.97], [4.7, 4.94, 1.14], [4.7, 7.25, 1.17], [4.7, 2.05, 22.77], [4.7, 6.71, 22.86], [4.7, 4.34, 22.95], [6.58, 5.31, 23.99], [6.58, 7.7, 24.0], [6.58, 0.88, 24.14], [8.46, 2.66, 0.97], [8.46, 4.94, 1.14], [8.46, 7.25, 1.17], [8.46, 2.05, 22.77], [8.46, 6.71, 22.86], [8.46, 4.34, 22.95], [10.34, 5.31, 23.99], [10.34, 7.7, 24.0], [10.34, 0.88, 24.14], [2.82, 1.86, 2.01], [2.82, 8.74, 2.09], [2.82, 4.19, 2.21], [0.94, 1.16, 3.21], [0.94, 8.08, 3.24], [0.94, 5.74, 3.26], [2.82, 2.66, 4.26], [2.82, 7.29, 4.34], [2.82, 4.98, 4.34], [0.94, 1.94, 5.37], [0.94, 8.85, 5.4], [0.94, 4.24, 5.42], [2.82, 1.19, 6.46], [2.82, 5.79, 6.49], [2.82, 8.1, 6.5], [0.94, 2.73, 7.56], [0.94, 5.04, 7.58], [0.94, 7.36, 7.58], [2.85, 2.0, 8.63], [2.82, 8.9, 8.64], [2.83, 4.3, 8.65], [0.94, 1.27, 9.73], [0.94, 5.84, 9.68], [0.94, 8.15, 9.79], [2.84, 7.37, 10.7], [2.84, 2.76, 10.75], [2.88, 5.13, 10.84], [0.94, 4.42, 11.68], [0.94, 2.3, 11.8], [0.94, 8.2, 12.11], [2.82, 6.35, 12.99], [2.78, 3.93, 13.04], [2.64, 1.64, 13.24], [0.94, 7.07, 14.11], [0.94, 0.12, 14.59], [0.94, 4.81, 14.25], [2.84, 7.9, 15.24], [2.84, 1.02, 15.39], [2.81, 3.34, 15.29], [0.94, 6.43, 16.36], [0.94, 4.12, 16.39], [0.94, 1.84, 16.46], [2.83, 7.23, 17.42], [2.83, 0.33, 17.56], [2.81, 4.92, 17.46], [0.94, 8.01, 18.5], [0.94, 3.42, 18.58], [0.94, 1.11, 18.62], [2.82, 6.49, 19.6], [2.82, 4.19, 19.66], [2.82, 1.9, 19.69], [0.94, 7.28, 20.68], [0.94, 0.39, 20.75], [0.94, 4.99, 20.72], [2.82, 8.07, 21.71], [2.82, 3.55, 21.83], [2.82, 1.15, 21.92], [6.58, 1.86, 2.0], [6.58, 8.74, 2.09], [6.58, 4.19, 2.2], [4.7, 1.16, 3.2], [4.7, 8.08, 3.24], [4.7, 5.74, 3.26], [6.58, 2.66, 4.25], [6.58, 7.29, 4.34], [6.58, 4.98, 4.33], [4.7, 1.94, 5.36], [4.7, 8.85, 5.4], [4.7, 4.24, 5.41], [6.58, 1.2, 6.49], [6.58, 5.8, 6.48], [6.58, 8.1, 6.49], [4.72, 2.73, 7.55], [4.71, 5.04, 7.56], [4.7, 7.35, 7.57], [6.58, 1.98, 8.7], [6.58, 8.89, 8.62], [6.58, 4.28, 8.65], [4.68, 1.21, 9.77], [4.73, 5.81, 9.68], [4.72, 8.14, 9.76], [6.58, 7.33, 10.72], [6.58, 2.63, 10.87], [6.58, 5.03, 10.85], [4.7, 4.14, 11.76], [4.62, 1.77, 12.06], [4.65, 8.55, 12.0], [6.57, 6.43, 12.99], [6.58, 4.09, 13.11], [6.58, 1.81, 13.27], [4.69, 7.28, 13.99], [4.69, 0.38, 14.22], [4.67, 4.93, 14.21], [6.58, 7.97, 15.2], [6.58, 1.05, 15.33], [6.58, 3.4, 15.29], [4.7, 6.49, 16.28], [4.69, 4.19, 16.34], [4.71, 1.88, 16.44], [6.58, 7.25, 17.38], [6.58, 0.35, 17.5], [6.58, 4.94, 17.45], [4.71, 8.02, 18.5], [4.7, 3.44, 18.54], [4.71, 1.13, 18.61], [6.58, 6.5, 19.58], [6.58, 4.2, 19.64], [6.58, 1.92, 19.68], [4.7, 7.29, 20.68], [4.7, 0.39, 20.74], [4.7, 4.99, 20.72], [6.58, 8.07, 21.71], [6.58, 3.56, 21.82], [6.58, 1.15, 21.92], [10.34, 1.86, 2.0], [10.34, 8.74, 2.09], [10.34, 4.19, 2.21], [8.46, 1.16, 3.2], [8.46, 8.08, 3.24], [8.46, 5.74, 3.26], [10.34, 2.66, 4.26], [10.34, 7.29, 4.34], [10.34, 4.98, 4.34], [8.45, 1.94, 5.36], [8.46, 8.85, 5.4], [8.46, 4.24, 5.41], [10.33, 1.19, 6.46], [10.34, 5.79, 6.49], [10.34, 8.1, 6.5], [8.43, 2.73, 7.55], [8.45, 5.04, 7.56], [8.45, 7.35, 7.57], [10.31, 2.0, 8.63], [10.34, 8.9, 8.64], [10.32, 4.3, 8.65], [8.47, 1.21, 9.77], [8.42, 5.81, 9.68], [8.43, 8.14, 9.76], [10.32, 7.37, 10.7], [10.31, 2.76, 10.75], [10.27, 5.13, 10.84], [8.45, 4.14, 11.76], [8.53, 1.77, 12.06], [8.51, 8.55, 12.0], [10.32, 6.35, 12.99], [10.37, 3.93, 13.04], [10.51, 1.64, 13.24], [8.46, 7.28, 13.99], [8.46, 0.38, 14.22], [8.48, 4.93, 14.21], [10.31, 7.9, 15.24], [10.31, 1.02, 15.39], [10.34, 3.34, 15.29], [8.45, 6.49, 16.28], [8.46, 4.19, 16.34], [8.44, 1.88, 16.44], [10.32, 7.23, 17.42], [10.33, 0.33, 17.56], [10.34, 4.92, 17.46], [8.44, 8.02, 18.5], [8.46, 3.44, 18.54], [8.45, 1.13, 18.61], [10.33, 6.49, 19.6], [10.33, 4.19, 19.66], [10.33, 1.9, 19.69], [8.45, 7.29, 20.68], [8.46, 0.39, 20.74], [8.45, 4.99, 20.72], [10.34, 8.07, 21.71], [10.34, 3.55, 21.83], [10.34, 1.15, 21.92], [0.94, 0.68, 12.82]], "top_of_the_easiest_route_A": [[0.94, 2.66, 0.97], [0.94, 4.94, 1.14], [0.94, 7.25, 1.17], [0.94, 2.05, 22.77], [0.94, 6.71, 22.86], [0.94, 4.34, 22.95], [2.82, 5.31, 23.99], [2.82, 7.7, 24.0], [2.82, 0.88, 24.14], [4.7, 2.66, 0.97], [4.7, 4.94, 1.14], [4.7, 7.25, 1.17], [4.7, 2.05, 22.77], [4.7, 6.71, 22.86], [4.7, 4.34, 22.95], [6.58, 5.31, 23.99], [6.58, 7.7, 24.0], [6.58, 0.88, 24.14], [8.46, 2.66, 0.97], [8.46, 4.94, 1.14], [8.46, 7.25, 1.17], [8.46, 2.05, 22.77], [8.46, 6.71, 22.86], [8.46, 4.34, 22.95], [10.34, 5.31, 23.99], [10.34, 7.7, 24.0], [10.34, 0.88, 24.14], [2.82, 1.85, 2.0], [2.82, 8.72, 2.09], [2.82, 4.18, 2.2], [0.94, 1.14, 3.19], [0.94, 8.06, 3.25], [0.93, 5.72, 3.26], [2.81, 2.63, 4.25], [2.82, 7.26, 4.34], [2.81, 4.95, 4.34], [0.93, 1.89, 5.35], [0.93, 8.8, 5.42], [0.93, 4.19, 5.41], [2.8, 1.13, 6.45], [2.81, 5.73, 6.5], [2.82, 8.03, 6.52], [0.91, 2.66, 7.53], [0.93, 4.97, 7.59], [0.93, 7.28, 7.59], [2.77, 1.9, 8.63], [2.8, 8.8, 8.65], [2.82, 4.2, 8.64], [0.88, 1.14, 9.72], [0.92, 5.69, 9.72], [0.93, 8.03, 9.81], [2.85, 7.15, 10.64], [2.81, 2.58, 10.76], [2.9, 4.92, 10.85], [0.95, 4.22, 11.73], [0.82, 2.04, 11.96], [1.28, 8.42, 12.03], [2.83, 6.47, 13.01], [2.75, 4.15, 13.19], [3.03, 1.94, 13.39], [0.94, 7.36, 14.03], [0.97, 0.4, 14.3], [0.94, 5.04, 14.28], [2.83, 8.04, 15.27], [2.85, 1.13, 15.41], [2.81, 3.47, 15.38], [0.94, 6.57, 16.31], [0.94, 4.26, 16.41], [0.94, 1.94, 16.45], [2.82, 7.3, 17.43], [2.83, 0.4, 17.55], [2.82, 5.0, 17.5], [0.94, 8.08, 18.52], [0.94, 3.48, 18.58], [0.94, 1.18, 18.61], [2.82, 6.54, 19.61], [2.82, 4.23, 19.68], [2.82, 1.94, 19.69], [0.94, 7.32, 20.68], [0.94, 0.42, 20.74], [0.94, 5.03, 20.74], [2.82, 8.09, 21.72], [2.82, 3.56, 21.84], [2.82, 1.16, 21.92], [6.58, 1.85, 2.0], [6.57, 8.72, 2.09], [6.58, 4.18, 2.2], [4.69, 1.14, 3.19], [4.69, 8.06, 3.24], [4.69, 5.72, 3.26], [6.57, 2.63, 4.25], [6.57, 7.26, 4.34], [6.57, 4.95, 4.33], [4.68, 1.89, 5.35], [4.69, 8.79, 5.41], [4.69, 4.19, 5.4], [6.57, 1.13, 6.42], [6.57, 5.73, 6.49], [6.57, 8.03, 6.51], [4.66, 2.68, 7.52], [4.69, 4.98, 7.58], [4.69, 7.28, 7.6], [6.55, 1.91, 8.59], [6.57, 8.8, 8.64], [6.57, 4.19, 8.65], [4.67, 1.13, 9.6], [4.74, 5.67, 9.72], [4.71, 8.08, 9.85], [6.58, 7.17, 10.7], [6.55, 2.5, 10.77], [6.57, 4.87, 10.87], [4.7, 3.84, 11.95], [4.7, 1.44, 11.88], [4.73, 8.27, 12.08], [6.58, 6.52, 13.03], [6.58, 4.25, 13.22], [6.55, 1.93, 13.25], [4.68, 7.31, 14.07], [4.75, 0.41, 14.25], [4.67, 4.99, 14.27], [6.59, 8.03, 15.26], [6.6, 1.13, 15.34], [6.58, 3.47, 15.34], [4.7, 6.55, 16.33], [4.7, 4.24, 16.41], [4.73, 1.94, 16.46], [6.58, 7.3, 17.42], [6.59, 0.4, 17.5], [6.59, 5.0, 17.48], [4.71, 8.07, 18.52], [4.7, 3.48, 18.58], [4.71, 1.17, 18.62], [6.58, 6.54, 19.6], [6.58, 4.23, 19.67], [6.59, 1.94, 19.69], [4.7, 7.31, 20.69], [4.7, 0.42, 20.74], [4.7, 5.02, 20.74], [6.58, 8.09, 21.72], [6.58, 3.57, 21.84], [6.58, 1.17, 21.92], [10.34, 1.85, 2.0], [10.33, 8.73, 2.09], [10.34, 4.18, 2.2], [8.45, 1.14, 3.18], [8.45, 8.06, 3.24], [8.45, 5.72, 3.26], [10.33, 2.63, 4.25], [10.33, 7.26, 4.34], [10.33, 4.95, 4.34], [8.45, 1.89, 5.34], [8.45, 8.8, 5.41], [8.45, 4.2, 5.41], [10.32, 1.13, 6.44], [10.33, 5.73, 6.5], [10.33, 8.03, 6.51], [8.43, 2.68, 7.51], [8.44, 4.98, 7.58], [8.45, 7.28, 7.6], [10.3, 1.9, 8.61], [10.33, 8.8, 8.65], [10.32, 4.2, 8.65], [8.42, 1.13, 9.61], [8.43, 5.69, 9.73], [8.44, 8.07, 9.84], [10.33, 7.21, 10.71], [10.24, 2.57, 10.77], [10.25, 4.94, 10.84], [8.44, 3.86, 11.94], [8.38, 1.44, 11.91], [8.45, 8.3, 12.08], [10.34, 6.45, 13.03], [10.45, 4.13, 13.14], [10.2, 1.87, 13.22], [8.47, 7.3, 14.07], [8.44, 0.42, 14.19], [8.52, 4.98, 14.24], [10.34, 8.04, 15.26], [10.35, 1.13, 15.31], [10.35, 3.46, 15.32], [8.46, 6.55, 16.32], [8.48, 4.24, 16.39], [8.47, 1.93, 16.42], [10.34, 7.31, 17.42], [10.35, 0.4, 17.49], [10.34, 5.0, 17.5], [8.46, 8.08, 18.51], [8.46, 3.48, 18.57], [8.47, 1.18, 18.59], [10.34, 6.54, 19.6], [10.34, 4.24, 19.68], [10.34, 1.95, 19.69], [8.46, 7.32, 20.68], [8.46, 0.42, 20.73], [8.46, 5.03, 20.74], [10.34, 8.09, 21.72], [10.34, 3.57, 21.84], [10.34, 1.17, 21.92], [2.2, 0.8, 12.26]]}, "notes_on_the_results": {"doubts": ["For C as an interstitial, at the boundary: its lowest form also has Co of the clean cell over 0.7 Å from any site, as when the guest pushes an atom aside or takes its place.", "For C as an interstitial, in the perfect crystal: its lowest form has an atom on another element's site, and might come apart. Such forms weren't sought systematically, so other cells may have one that was missed. In r²SCAN, at the relaxations' settings, it lies 0.82 eV under the lowest relaxed form with none, from which its barriers would be that much lower. Its routes don't pass that form, so its barriers assume equilibrium between the forms, and leaving it may take more.", "For C as an interstitial, in the perfect crystal: its lowest form also has Co of the clean cell over 0.7 Å from any site, as when the guest pushes an atom aside or takes its place."]}, "run_times": ["search for forms and paths on the learned potential PET-MAD, 2 runs (97 to 199 atoms): 3 to 15,188 s each on 16 vCPUs (AMD EPYC).", "r²SCAN relaxations of forms, paths and saddles in the DFT code, 48 runs (97 to 199 atoms): 92 to 8,590 s each on 8 vCPUs (AMD EPYC, AMD EPYC 9755, Intel Xeon).", "search for forms and paths on the learned potential PET-MAD, 16 runs (97 to 199 atoms): 2 to 2,976 s each on 8 vCPUs (AMD EPYC, Intel Xeon).", "r²SCAN single point, with a search for lower electronic states, in the DFT code, 15 runs (198 to 199 atoms): 42 to 74 s each on one H100.", "PBEsol stresses of the perfect crystal, for its lattice, in the DFT code (3 atoms): 6 s on 16 vCPUs (AMD EPYC).", "PBEsol single point, with a search for lower electronic states, in the DFT code, 4 runs (199 atoms): 23 to 25 s each on one H100.", "RPBE stresses of the perfect crystal, for its lattice, in the DFT code (3 atoms): 6 s on 16 vCPUs (AMD EPYC).", "RPBE single point, with a search for lower electronic states, in the DFT code, 4 runs (199 atoms): 24 to 26 s each on one H100.", "PBEsol single point, with a search for lower electronic states, in the DFT code (198 atoms): 27 s on one H200.", "RPBE single point, with a search for lower electronic states, in the DFT code (198 atoms): 28 s on one H200.", "r²SCAN single point, with a search for lower electronic states, in the DFT code, 5 runs (96 to 97 atoms): 316 to 971 s each on 8 vCPUs (AMD EPYC, AMD EPYC 9755, Intel Xeon).", "PBEsol single point, with a search for lower electronic states, in the DFT code, 3 runs (96 to 97 atoms): 119 to 183 s each on 8 vCPUs (AMD EPYC, AMD EPYC 9755).", "RPBE single point, with a search for lower electronic states, in the DFT code, 3 runs (96 to 97 atoms): 137 to 360 s each on 8 vCPUs (AMD EPYC, AMD EPYC 9755, Intel Xeon)."]}